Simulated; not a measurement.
{"reaction": "TaCl5 + AlH3 → TaHCl4 + AlH2Cl", "what": "Exchange of ligands in the gas: Cl on Ta changes places with H on the Al of AlH3.", "about": "One reaction of two uncharged molecules in the gas. The first is a precursor for atomic layer or chemical vapour deposition, a fragment of one or the product of its earlier exchanges, and the other a co-reactant, etchant, by-product or radical that it may meet. Such reactions run where doses overlap, and are only analogues of those on a surface. The reaction was listed by rule, so the same pair may react faster in another way, and its molecules may never have been made. Each is taken as a monomer, though some, such as BH3 and many of Al's, dimerise. Formulas show which atoms are joined, and no multiple bonds.", "method": {"program": "PySCF 2.15.1, in Gaussian basis sets with density fitting. Elements beyond Kr have scalar-relativistic core potentials, and lighter ones no relativity.", "search": "The learned potential OrbMol-v2 searched each molecule's shapes, conformers and spins. It sought the path from random guesses with the bonds half made, and by drawing the free molecules together, and followed each saddle down on both sides. Isomers of one complex are taken to interconvert freely.", "structures": "The lowest few forms of each molecule and the lowest path's saddles were relaxed in ωB97X-D3(BJ), in def2-TZVP with def2-SVP on C and H. So were that path's intermediates, and the reactants' complex and the deepest one where the potential binds them by over 34 kJ/mol, in one whole spin. That functional also gave the harmonic vibrations (by finite differences), the dipoles, the Mayer bond orders and the Hirshfeld charges, whose free atoms are spherical, spin-restricted Hartree–Fock ones.", "energies": "Single points on those structures in def2-TZVPD, with no counterpoise correction. ωB97M-V is the main method, and each molecule has the spin that is lowest in it. Open shells are unrestricted, and so is a singlet saddle, pair's complex or molecule with a partly filled d shell, where ωB97X-D3(BJ) finds that lower. Those states were tested for stability only in that functional, from which the others start. The d⁰ molecules of Cr, Ru and Os were tested too, unless a doubt says otherwise, but are taken as open shells only where all four functionals prefer that by 8 kJ/mol or more, since exact exchange favours it. Other singlet molecules are restricted and untested. r²SCAN has no exact exchange, and usually puts barriers too low. Spin–orbit coupling is left out, but for the levels of free O, OH and halogen atoms, which are from separate first-order PBE0 runs in our DFT code.", "CCSD(T)": "On restricted Hartree–Fock orbitals with a frozen core, in def2-TZVPP, plus MP2's change on going to def2-QZVPP. It isn't extrapolated to a complete basis. Transition metals' outer s and p shells, and the d shells of Ga to Br and In to I, are correlated in these valence bases with no counterpoise correction, which overbinds their saddles and complexes (by up to 26 kJ/mol, or 39%, in a few tests in MP2).", "thermal_terms": "Ideal gases at 1 bar, of rigid rotors with unscaled harmonic vibrations, each in one conformer. The entropy of modes under about 100 cm⁻¹ is damped by Grimme's formula. All the methods share these terms.", "rates": "Transition-state theory from the free reactants over each saddle, with Eckart's tunnelling. That is in series with their meeting, as hard spheres 5 Å across, and with the products' parting, by detailed balance with such a meeting (or for a single product, with its falling apart at kT/h). They're forward rates, in the limit of high pressure, with any complex in a steady state. An error of 10 kJ/mol changes one eightfold at 300 °C. The shared entropies' error can be tenfold too, and isn't in the spread."}, "known_errors": ["Against measurements on small molecules, ωB97M-V missed three of our five marks. Its reaction enthalpies are off by 7 kJ/mol on average (8%) in 27 cases with no transition metal, which passed, and by 20 (24%) in 14 with one, which missed. Its 16 rates of abstraction are off threefold on average, which passed. Its 12 other rates are off twentyfold, and their changes between like cases by 106%, which missed. The worst are its only two of transition metals: Ti(NMe2)4 with NH3 is ten million times too slow, for no known reason, and Fe(CO)4 with H2, which changes spin, 20,000 times too fast. Its 20 activation energies are off by 7 kJ/mol (42%), which missed. In that order CCSD(T), which lacks that Ti case, is off by 6%, 16%, elevenfold, eightfold and 21%. Four more cases have no calculated rate. Nearly all the rates are of silanes and germanes, and none is of Mo, W, Ru, Rh or Ir, nor of an exchange between centres, a silylation, an addition to an oxo or a transfer of O.", "In 47 random cases with a rate, most of them small, a separate search from other random starts gave one over ten times higher in 1 (2%), by 300,000 times, and over ten times lower in 2.", "DFT refines only the potential's lowest saddle for a stage, unless that fails. "], "molecules": {"TaCl5": {"spin": "singlet", "reacting_bonds": ["Ta–Cl 2.27 Å, order 1.22"], "charges_e": ["Ta +0.61"], "dipole_D": 0.0, "symmetry_number": 6}, "AlH3": {"spin": "singlet", "reacting_bonds": ["Al–H 1.59 Å, order 0.95"], "charges_e": ["Al +0.49"], "dipole_D": 0.0, "symmetry_number": 6}, "TaHCl4": {"spin": "singlet", "reacting_bonds": ["Ta–H 1.73 Å, order 0.96"], "charges_e": ["Ta +0.58"], "dipole_D": 0.38, "symmetry_number": 2}, "AlH2Cl": {"spin": "singlet", "reacting_bonds": ["Al–Cl 2.10 Å, order 1.18"], "charges_e": ["Al +0.52"], "dipole_D": 1.3, "symmetry_number": 2}}, "reaction_enthalpy_at_298_K_kJ_mol": {"ωB97M-V": -46.8, "PW6B95-D3(BJ)": -39.8, "PBE0-D3(BJ)": -41.7, "r²SCAN-D4": -39.0, "CCSD(T)": -43.9, "range": "7.8 kJ/mol, 18% of their mean size", "signs": "agree"}, "of_which_zero_point_kJ_mol": 6.3, "reaction_entropy_at_298_K_J_mol_K": 28.4, "ωB97M-V_reaction_free_energy_at_1_bar_kJ_mol": {"100 °C": -57.5, "200 °C": -60.6, "300 °C": -63.6, "400 °C": -66.6}, "paths": [{"whole_spin": "singlet", "tries": 64, "path": "The lowest found. A lower one may exist.", "stages": [{"no_barrier": "On the potential the free reactants can fall together into an intermediate with both the old and the new bonds with no barrier. ωB97X-D3(BJ) single points at 22 places on that approach, from +1 to -163 kJ/mol over those molecules in their lowest spins, show none over 4 kJ/mol, though one between two of them wouldn't show, and that functional and basis tend to bind more than ωB97M-V does."}, {"no_barrier": "On the potential the free products can fall together into an intermediate with both the old and the new bonds with no barrier. ωB97X-D3(BJ) single points at 23 places on that approach, from +0 to -125 kJ/mol over those molecules in their lowest spins, show none over 4 kJ/mol, though one between two of them wouldn't show, and that functional and basis tend to bind more than ωB97M-V does."}], "lowest_complexes_found": [{"what": "the products' complex", "enthalpy_over_the_free_reactants_at_298_K_kJ_mol": {"ωB97M-V": -155.7, "PW6B95-D3(BJ)": -154.6, "PBE0-D3(BJ)": -154.9, "r²SCAN-D4": -147.1, "range": "8.6 kJ/mol, 6% of their mean size", "signs": "agree"}, "entropy_at_298_K_J_mol_K": -133.4, "parting": ["Ta–Cl 4.45 Å, order 0.00", "Al–H 2.43 Å, order 0.04"], "forming": ["Ta–H 1.75 Å, order 0.90", "Al–Cl 2.10 Å, order 1.18"], "other_bonds_between_the_two": ["Ta–Al 2.96 Å, order 0.26", "Ta–H 1.88 Å, order 0.51", "Cl–Al 2.25 Å, order 0.70"], "charge_on_the_first_reactants_atoms_e": -0.05}, {"what": "an intermediate with both the old and the new bonds", "enthalpy_over_the_free_reactants_at_298_K_kJ_mol": {"ωB97M-V": -127.2, "PW6B95-D3(BJ)": -132.4, "PBE0-D3(BJ)": -130.7, "r²SCAN-D4": -128.0, "range": "5.2 kJ/mol, 4% of their mean size", "signs": "agree"}, "entropy_at_298_K_J_mol_K": -143.6, "parting": ["Ta–Cl 2.55 Å, order 0.54", "Al–H 1.71 Å, order 0.39"], "forming": ["Ta–H 1.89 Å, order 0.51", "Al–Cl 2.25 Å, order 0.69"], "other_bonds_between_the_two": ["Ta–Al 3.08 Å, order 0.20"], "charge_on_the_first_reactants_atoms_e": 0.06}]}], "rates": {"no_saddle": "The methods enter only by the reaction's free energy, so their agreement says nothing of the rate's error.", "°C": [100, 200, 300, 400], "log10_rate_constant_cm3_per_molecule_and_s": {"hard spheres": [-9.4, -9.3, -9.3, -9.2]}, "ωB97M-V_log10_chance_per_collision": [0.0, 0.0, 0.0, 0.0], "ωB97M-V_limited_at_300_°C_by": "the reactants' meeting, so this is only a ceiling, and the need to line up can make the real rate far lower"}, "run_times": ["search over shapes, conformers and spins, with the learned potential OrbMol-v2, 4 runs (4 to 6 atoms): 13 to 27 s each on 4 vCPUs (AMD EPYC, Intel Xeon).", "ωB97X-D3(BJ) relaxations and vibrations, and single points in four functionals, in PySCF, 2 runs (6 atoms): 256 to 623 s each on 8 vCPUs (AMD EPYC, Intel Xeon).", "ωB97X-D3(BJ) relaxations and vibrations, and single points in four functionals, in PySCF, 2 runs (4 atoms): 15 to 25 s each on 4 vCPUs (AMD EPYC).", "search for a reaction's path, with the learned potential OrbMol-v2 (10 atoms): 232 s on 16 vCPUs (Intel Xeon).", "ωB97X-D3(BJ) single points along a path, in PySCF, 2 runs (10 atoms): 367 to 450 s each on 8 vCPUs (AMD EPYC, Intel Xeon).", "ωB97X-D3(BJ) relaxation of a complex, its vibrations, and single points in four functionals, in PySCF, 2 runs (10 atoms): 1,190 to 1,424 s each on 8 vCPUs (AMD EPYC).", "CCSD(T) in a triple-zeta basis, and MP2 in that and a quadruple-zeta one, in PySCF (6 atoms): 460 s on 16 vCPUs (AMD EPYC).", "CCSD(T) in a triple-zeta basis, and MP2 in that and a quadruple-zeta one, in PySCF, 2 runs (4 atoms): 7 to 17 s each on 4 vCPUs (AMD EPYC).", "CCSD(T) in a triple-zeta basis, and MP2 in that and a quadruple-zeta one, in PySCF (6 atoms): 535 s on 8 vCPUs (AMD EPYC)."]}